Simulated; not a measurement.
{"material": "Fm-3m NiSi₂(110) on F-43m AlSb(110)", "family": "metals on semiconductors and insulators", "design": {"substrate": "AlSb", "film": "NiSi2", "fit": 1}, "method": "One abrupt interface between two stoichiometric slabs in vacuum, at 0 K, with the film strained to the substrate. Indices are on the axes of each space group's standard setting. Each crystal was relaxed beforehand in r²SCAN+rVV10 in VASP. The learned potential PET-MAD ranked its faces and endings, and with D3 chose the arrangement, and but for magnetic metals and some other magnets set the film's thinning and inner displacements and each slab's far face, which DFT holds as they are. r²SCAN+rVV10 in our DFT code (PAW, 480 eV, dipole correction) relaxed up to 6 Å on each side of the interface, and the same atoms of each slab alone, for up to three pairs of endings. The values are those of the pair with the highest work of separation less the cost of its two cuts, which is the potential's less what the bare slabs gain in DFT. Band edges are those of the unstrained bulk crystals in HSE06, plus any spin–orbit shift from r²SCAN in VASP, lined up by the atoms' potentials in each slab's middle, and followed to the interface along any field there.", "check_against_measurements": {"summary": "The barriers were compared with published measurements on 249 pairs, whatever face was measured and with a pair's two barriers related by its measured gap, and were 0.45 eV off for electrons and 0.53 for holes (root mean square), with the largest misses on wide gaps. Their differences between two substrates under one metal beat predicting none, though for electrons only narrowly without the gaps of over 5 eV, but those between two metals on one substrate didn't: they were 0.44 eV off against 0.38, though 70% of those measured at 0.2 eV or more had the right sign. The works were compared with those of 62 pairs, mostly from liquid drops on ceramics or glass and then raised by 28% (the median by which the solid metals' calculated surface energies exceed their liquids' measured surface tensions), and were 0.76 J/m² too high on average, most of all on nitrides, SiC and diamond, and their differences were worse than predicting none (1.04 against 0.54 J/m²). The dipole is unchecked. Where two metals' barriers were calculated to differ by 0.65 eV or more, the measured difference was typically a third of that, so a ranking of metals is the calculation's, and may not hold in real contacts. The 25 electron barriers that were calculated at 0.6 eV or less, with 1.5 eV or more for holes, were 0.5 eV too low on average. About a fifth of the library was added after this comparison: most of its magnets, ordered alloys and semimetals, every crystal of over 24 atoms, and those with Pr, Nd or a noble gas. Eleven electron barriers with those metals, seven of them Cr's, were then 0.77 eV off, or 0.43 without Cr on BN, which was 2.2 eV too low. Three more were stopped unfinished.", "properties": {"electron barrier": {"bar": "missed, with an error in a change of substrate of 0.63 eV, against a bar of 0.40 and 1.31 for predicting no change", "least_change_taken_as_resolved": "0.65 eV"}, "hole barrier": {"bar": "missed, with an error in a change of substrate of 0.80 eV, against a bar of 0.40 and 1.71 for predicting no change", "least_change_taken_as_resolved": "0.8 eV"}}, "failed": {"a barrier's change between two metals on one substrate": "an error of 0.44 eV, against a bar of 0.40 and 0.38 for predicting no change", "work of separation": "an error in a change of 1.04 J/m², against a bar of 0.45 and 0.54 for predicting no change"}}, "known_limit": "Against measurements of liquid metals on crystals with a gap, this method's works of separation did worse than predicting no change. They are those of ideal, clean faces, and can be many times the measured ones, above all on diamond, SiC and nitrides. Our DFT code often warns that a k-mesh, which is shifted off Γ, lacks the crystal's symmetry. For 107 bulk crystals with that warning, the HSE06 gaps were within 0.1 eV of VASP's. Its effect on the slabs is untested.", "warnings": ["Nothing tests how far the two crystals would react in time, or whether this interface could be grown. Other faces, endings or oxygen contents can give very different values."], "substrate": {"formula": "AlSb", "space_group": "F-43m", "lattice_lengths_A": [6.165, 6.165, 6.165], "face": "(110)", "cells_in_the_ending": 1, "outer_planes_before_relaxing": "AlSb, AlSb at 2.2 Å", "on_the_relaxed_bare_face": "each element's outermost atom lies at a depth of 0.0 Å for Sb and 0.8 Å for Al", "hse06_gap_eV": 1.55, "r2scan_rvv10_gap_without_spin_orbit_coupling_eV": 1.45, "spin_orbit_coupling_included": true, "bare_ionisation_energy_eV": 5.07, "bare_electron_affinity_eV": 3.51}, "film": {"formula": "NiSi2", "space_group": "Fm-3m", "lattice_lengths_A": [5.375, 5.375, 5.375], "face": "(110)", "cells_in_the_ending": 1, "outer_planes_before_relaxing": "NiSi₂, NiSi₂ at 1.9 Å", "on_the_relaxed_bare_face": "each element's outermost atom lies at a depth of 0.0 Å for Si and 0.1 Å for Ni", "note": "The lattice lengths are the unstrained crystal's, and the bare levels the strained film's.", "bare_work_function_eV": 4.71}, "fit": "4 cells of NiSi₂(110) on 3 of AlSb(110), with [1-10] along [1-1-2], in 80.6 Å² and 150 atoms; the film is strained by −0.7% and −0.7% in the plane and +0.7% along its normal", "values": {"electron_barrier_eV": 1.0, "hole_barrier_eV": 0.56, "work_of_separation_J_per_m2": 1.22, "shortest_distance_across_A": 2.44, "interface_dipole_eV": 0.2}, "standard_errors": {}, "definitions": {"electron_barrier_eV": "The substrate's conduction edge less the Fermi level.", "hole_barrier_eV": "The Fermi level less the substrate's valence edge.", "work_of_separation_J_per_m2": "The energy to part the interface into two relaxed slabs, with the film still strained.", "shortest_distance_across_A": "The shortest distance between an atom of the substrate and one of the film.", "interface_dipole_eV": "How far joining raises the film's levels against the substrate's, from where a common vacuum level puts them."}, "search": ["the learned potential PET-MAD, with D3's dispersion, relaxed 32 placings, and has a work of separation of 1.20 J/m² for this one", "AlSb ends, before relaxing and in one cell of its face, in AlSb, AlSb at 2.2 Å", "NiSi₂ ends, before relaxing and in one cell of its face, in NiSi₂, NiSi₂ at 1.9 Å"], "other_endings": [], "bonding": "shortest distance across 2.44 Å (Ni–Al, the film's atom first); contacts within 1.17 times their covalent radii and 0.7 Å of both atoms' shortest: Ni–Al 2.5 per nm² at 2.44–2.45 Å, Si–Al 3.7 per nm² at 2.50–2.69 Å, Ni–Sb 2.5 per nm² at 2.60–2.63 Å, Si–Sb 3.7 per nm² at 2.69–2.88 Å", "structure": {"cell_A": [[4.359, 6.165, 0.0], [-8.719, 6.165, 0.0], [0.0, 0.0, 50.4]], "symbols": "Al Sb Al Sb Al Sb Al Sb Al Sb Al Sb Al Sb Al Sb Al Sb Al Sb Al Sb Al Sb Al Sb Al Sb Al Sb Al Sb Al Sb Al Sb Al Sb Al Sb Al Sb Al Sb Al Sb Al Sb Al Sb Al Sb Al Sb Al Sb Al Sb Al Sb Al Sb Al Sb Al Sb Ni Si Si Ni Si Si Ni Si Si Ni Si Si Ni Si Si Ni Si Si Ni Si Si Ni Si Si Ni Si Si Ni Si Si Ni Si Si Ni Si Si Ni Si Si Ni Si Si Ni Si Si Ni Si Si Ni Si Si Ni Si Si Ni Si Si Ni Si Si Ni Si Si Ni Si Si Ni Si Si Ni Si Si Ni Si Si Ni Si Si Ni Si Si Ni Si Si", "substrate_atoms": 66, "positions_from_the_learned_potential_A": [[-4.37, 6.65, 8.17], [-2.18, 7.9, 7.36], [-2.18, 9.22, 9.69], [-4.36, 10.77, 9.83], [-4.36, 6.19, 11.99], [-2.18, 7.74, 11.94], [-2.18, 9.25, 14.15], [-4.36, 10.79, 14.15], [-4.36, 6.17, 16.32], [-2.18, 7.71, 16.32], [-2.18, 9.25, 18.5], [-4.36, 10.79, 18.5], [-4.36, 6.17, 20.68], [-2.18, 7.71, 20.68], [-2.18, 9.25, 22.86], [-4.36, 10.79, 22.86], [-4.35, 6.15, 25.04], [-2.19, 7.7, 25.05], [-2.21, 9.36, 27.13], [-4.34, 10.89, 27.24], [-4.24, 5.96, 29.44], [-2.26, 7.77, 29.26], [-0.01, 0.49, 8.17], [-6.54, 7.9, 7.36], [-6.54, 9.22, 9.69], [0.0, 4.61, 9.83], [-0.0, 0.02, 11.99], [-6.54, 7.74, 11.94], [-6.54, 9.25, 14.15], [0.0, 4.62, 14.15], [0.0, 0.0, 16.32], [-6.54, 7.71, 16.32], [-6.54, 9.25, 18.5], [0.0, 4.62, 18.5], [-8.72, 6.17, 20.68], [-6.54, 7.71, 20.68], [2.18, 3.08, 22.86], [0.0, 4.62, 22.86], [-8.7, 6.19, 25.02], [-6.51, 7.72, 25.04], [2.23, 3.21, 27.12], [-0.07, 4.52, 27.16], [-8.61, 6.12, 29.54], [-6.33, 7.72, 29.13], [-0.01, 6.65, 8.17], [-2.18, 1.73, 7.36], [-2.18, 3.06, 9.69], [-4.36, 4.61, 9.83], [-0.0, 6.19, 11.99], [-2.18, 1.57, 11.94], [-2.18, 3.08, 14.15], [-4.36, 4.62, 14.15], [0.0, 6.17, 16.32], [-2.18, 1.54, 16.32], [-2.18, 3.08, 18.5], [-4.36, 4.62, 18.5], [0.0, 6.17, 20.68], [-2.18, 1.54, 20.68], [-2.18, 3.08, 22.86], [-4.36, 4.62, 22.86], [-0.03, 6.15, 25.03], [2.16, 7.65, 25.01], [-2.21, 2.97, 27.18], [-4.32, 4.55, 27.2], [-0.17, 5.91, 29.39], [2.11, 7.51, 29.29], [-5.4, 8.3, 42.93], [-3.15, 9.02, 43.04], [-1.11, 7.57, 43.04], [-2.14, 8.29, 40.98], [-2.13, 5.98, 41.13], [-4.32, 7.52, 41.13], [-5.41, 8.29, 39.18], [-3.23, 9.06, 39.17], [-1.04, 7.51, 39.17], [-2.14, 8.29, 37.28], [-2.13, 5.97, 37.28], [-4.32, 7.52, 37.28], [-5.39, 8.28, 35.38], [-3.21, 9.04, 35.36], [-1.07, 7.53, 35.35], [-2.15, 8.29, 33.42], [-2.12, 5.95, 33.39], [-4.36, 7.54, 33.38], [-5.55, 8.35, 31.57], [-3.31, 9.09, 31.47], [-0.95, 7.51, 31.61], [-1.04, 5.21, 42.93], [1.21, 5.93, 43.04], [-5.47, 10.66, 43.04], [2.22, 5.21, 40.98], [-6.49, 9.06, 41.13], [0.04, 4.44, 41.13], [-1.05, 5.21, 39.18], [1.13, 5.98, 39.17], [-5.4, 10.6, 39.17], [2.22, 5.21, 37.28], [-6.49, 9.05, 37.28], [0.04, 4.44, 37.28], [-1.07, 5.22, 35.39], [1.11, 5.99, 35.41], [-5.38, 10.59, 35.42], [2.22, 5.21, 33.62], [-6.5, 9.07, 33.49], [0.04, 4.43, 33.51], [-0.91, 5.18, 31.6], [1.23, 5.91, 31.65], [-5.5, 10.65, 31.53], [-3.22, 11.38, 42.93], [-5.33, 5.93, 43.04], [-3.29, 4.49, 43.04], [-4.32, 5.21, 40.98], [0.04, 9.06, 41.13], [-2.14, 10.6, 41.13], [-3.23, 11.37, 39.18], [-5.41, 5.98, 39.17], [-3.22, 4.43, 39.17], [-4.32, 5.21, 37.28], [0.05, 9.05, 37.28], [-2.14, 10.61, 37.28], [-3.21, 11.36, 35.4], [-5.39, 5.97, 35.37], [-3.24, 4.45, 35.37], [-4.31, 5.2, 33.48], [0.08, 9.08, 33.42], [-2.17, 10.6, 33.44], [-3.35, 11.4, 31.65], [-5.49, 5.95, 31.62], [-3.19, 4.5, 31.43], [1.14, 8.3, 42.93], [-0.97, 2.85, 43.04], [-7.65, 7.57, 43.04], [0.04, 2.12, 40.98], [-4.31, 12.14, 41.13], [2.22, 7.52, 41.13], [1.13, 8.29, 39.18], [-1.05, 2.9, 39.17], [-7.58, 7.51, 39.17], [0.04, 2.12, 37.28], [-4.31, 12.14, 37.28], [2.22, 7.52, 37.28], [1.11, 8.3, 35.39], [-1.07, 2.91, 35.41], [-7.56, 7.5, 35.41], [0.04, 2.12, 33.62], [-4.34, 12.13, 33.53], [2.24, 7.54, 33.5], [1.24, 8.3, 31.61], [-0.93, 2.9, 31.53], [-7.7, 7.57, 31.6]], "relaxed_positions_A": [[-4.37, 6.65, 8.17], [-2.18, 7.9, 7.36], [-2.18, 9.22, 9.69], [-4.36, 10.77, 9.83], [-4.36, 6.19, 11.99], [-2.18, 7.74, 11.94], [-2.18, 9.25, 14.15], [-4.36, 10.79, 14.15], [-4.36, 6.17, 16.32], [-2.18, 7.71, 16.32], [-2.18, 9.25, 18.5], [-4.36, 10.79, 18.5], [-4.36, 6.17, 20.68], [-2.18, 7.71, 20.68], [-2.18, 9.25, 22.86], [-4.36, 10.79, 22.86], [-4.35, 6.15, 25.05], [-2.19, 7.71, 25.05], [-2.2, 9.32, 27.17], [-4.3, 10.92, 27.24], [-4.28, 5.94, 29.48], [-2.24, 7.68, 29.3], [-0.01, 0.49, 8.17], [-6.54, 7.9, 7.36], [-6.54, 9.22, 9.69], [0.0, 4.61, 9.83], [-0.0, 0.02, 11.99], [-6.54, 7.74, 11.94], [-6.54, 9.25, 14.15], [0.0, 4.62, 14.15], [0.0, 0.0, 16.32], [-6.54, 7.71, 16.32], [-6.54, 9.25, 18.5], [0.0, 4.62, 18.5], [-8.72, 6.17, 20.68], [-6.54, 7.71, 20.68], [2.18, 3.08, 22.86], [0.0, 4.62, 22.86], [-8.68, 6.2, 25.02], [-6.5, 7.73, 25.03], [2.26, 3.24, 27.09], [-0.08, 4.48, 27.11], [-8.56, 6.18, 29.54], [-6.28, 7.79, 29.14], [-0.01, 6.65, 8.17], [-2.18, 1.73, 7.36], [-2.18, 3.06, 9.69], [-4.36, 4.61, 9.83], [-0.0, 6.19, 11.99], [-2.18, 1.57, 11.94], [-2.18, 3.08, 14.15], [-4.36, 4.62, 14.15], [0.0, 6.17, 16.32], [-2.18, 1.54, 16.32], [-2.18, 3.08, 18.5], [-4.36, 4.62, 18.5], [0.0, 6.17, 20.68], [-2.18, 1.54, 20.68], [-2.18, 3.08, 22.86], [-4.36, 4.62, 22.86], [-0.04, 6.14, 25.04], [2.16, 7.64, 24.99], [-2.24, 2.94, 27.18], [-4.33, 4.56, 27.21], [-0.19, 5.8, 29.37], [2.07, 7.45, 29.3], [-5.4, 8.31, 42.97], [-3.15, 9.04, 43.08], [-1.11, 7.59, 43.08], [-2.14, 8.31, 41.02], [-2.13, 6.0, 41.17], [-4.32, 7.54, 41.17], [-5.41, 8.31, 39.22], [-3.23, 9.08, 39.21], [-1.04, 7.53, 39.21], [-2.14, 8.31, 37.33], [-2.13, 5.99, 37.33], [-4.32, 7.54, 37.33], [-5.38, 8.29, 35.41], [-3.2, 9.05, 35.37], [-1.08, 7.55, 35.36], [-2.14, 8.31, 33.44], [-2.12, 5.96, 33.39], [-4.35, 7.56, 33.38], [-5.56, 8.38, 31.6], [-3.35, 9.15, 31.48], [-0.91, 7.5, 31.64], [-1.04, 5.23, 42.97], [1.21, 5.95, 43.08], [-5.47, 10.68, 43.08], [2.22, 5.22, 41.02], [-6.49, 9.08, 41.17], [0.04, 4.46, 41.17], [-1.05, 5.22, 39.22], [1.13, 6.0, 39.21], [-5.4, 10.61, 39.21], [2.22, 5.22, 37.33], [-6.49, 9.07, 37.33], [0.04, 4.46, 37.33], [-1.08, 5.24, 35.43], [1.1, 6.01, 35.45], [-5.38, 10.61, 35.45], [2.21, 5.23, 33.67], [-6.52, 9.1, 33.52], [0.05, 4.43, 33.55], [-0.9, 5.16, 31.62], [1.23, 5.91, 31.66], [-5.53, 10.68, 31.55], [-3.22, 11.4, 42.97], [-5.33, 5.95, 43.08], [-3.29, 4.51, 43.08], [-4.32, 5.22, 41.02], [0.05, 9.08, 41.17], [-2.14, 10.62, 41.17], [-3.23, 11.39, 39.22], [-5.41, 6.0, 39.21], [-3.22, 4.45, 39.21], [-4.32, 5.22, 37.33], [0.05, 9.07, 37.33], [-2.14, 10.62, 37.33], [-3.2, 11.37, 35.45], [-5.38, 5.98, 35.38], [-3.26, 4.47, 35.38], [-4.32, 5.22, 33.48], [0.09, 9.09, 33.42], [-2.18, 10.63, 33.44], [-3.39, 11.46, 31.67], [-5.54, 6.0, 31.64], [-3.15, 4.43, 31.45], [1.14, 8.31, 42.97], [-0.97, 2.87, 43.08], [-7.65, 7.59, 43.08], [0.04, 2.14, 41.02], [-4.31, 12.16, 41.17], [2.22, 7.54, 41.17], [1.13, 8.31, 39.22], [-1.05, 2.92, 39.21], [-7.58, 7.53, 39.21], [0.04, 2.14, 37.33], [-4.31, 12.16, 37.33], [2.22, 7.54, 37.33], [1.1, 8.32, 35.43], [-1.07, 2.93, 35.45], [-7.56, 7.52, 35.45], [0.04, 2.13, 33.67], [-4.35, 12.15, 33.57], [2.25, 7.54, 33.54], [1.27, 8.25, 31.64], [-0.92, 2.88, 31.57], [-7.71, 7.6, 31.63]], "largest_force_eV_per_A": 0.021}, "run_times": ["structure search with the learned potential PET-MAD and D3 (150 atoms): 212 s on 16 vCPUs (AMD EPYC).", "r²SCAN+rVV10 potentials and edges of a bulk crystal in our DFT code (2 atoms): 8 s on 16 vCPUs (AMD EPYC).", "HSE06 band edges of a bulk crystal in our DFT code (2 atoms): 15 s on 16 vCPUs (AMD EPYC).", "r²SCAN+rVV10 relaxation of a slab in our DFT code, 3 runs (66 to 150 atoms): 59 to 541 s each on 16 vCPUs (Intel Xeon).", "r²SCAN+rVV10 single point of a slab in our DFT code, 3 runs (66 to 150 atoms): 83 to 470 s each on 16 vCPUs (Intel Xeon)."]}